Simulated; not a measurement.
{"reaction": "PtCl2(CO)2 + SiHCl → Pt(SiHCl2)Cl(CO)2", "what": "Insertion in the gas: SiHCl inserts into the Pt–Cl bond.", "about": "One reaction of two uncharged molecules in the gas. The first is a precursor for atomic layer or chemical vapour deposition, a fragment of one or the product of its earlier exchanges, and the other a co-reactant, etchant, by-product or radical that it may meet. Such reactions run where doses overlap, and are only analogues of those on a surface. The reaction was listed by rule, so the same pair may react faster in another way, and its molecules may never have been made. Each is taken as a monomer, though some, such as BH3 and many of Al's, dimerise. Formulas show which atoms are joined, and no multiple bonds.", "method": {"program": "PySCF 2.15.1, in Gaussian basis sets with density fitting. Elements beyond Kr have scalar-relativistic core potentials, and lighter ones no relativity.", "search": "The learned potential OrbMol-v2 searched each molecule's shapes, conformers and spins. It sought the path from random guesses with the bonds half made, and by drawing the free molecules together, and followed each saddle down on both sides. Isomers of one complex are taken to interconvert freely.", "structures": "The lowest few forms of each molecule and the lowest path's saddles were relaxed in ωB97X-D3(BJ), in def2-TZVP with def2-SVP on C and H. So were that path's intermediates, and the reactants' complex and the deepest one where the potential binds them by over 34 kJ/mol, in one whole spin. That functional also gave the harmonic vibrations (by finite differences), the dipoles, the Mayer bond orders and the Hirshfeld charges, whose free atoms are spherical, spin-restricted Hartree–Fock ones.", "energies": "Single points on those structures in def2-TZVPD, with no counterpoise correction. ωB97M-V is the main method, and each molecule has the spin that is lowest in it. Open shells are unrestricted, and so is a singlet saddle, pair's complex or molecule with a partly filled d shell, where ωB97X-D3(BJ) finds that lower. Those states were tested for stability only in that functional, from which the others start. The d⁰ molecules of Cr, Ru and Os were tested too, unless a doubt says otherwise, but are taken as open shells only where all four functionals prefer that by 8 kJ/mol or more, since exact exchange favours it. Other singlet molecules are restricted and untested. r²SCAN has no exact exchange, and usually puts barriers too low. Spin–orbit coupling is left out, but for the levels of free O, OH and halogen atoms, which are from separate first-order PBE0 runs in our DFT code.", "CCSD(T)": "On restricted Hartree–Fock orbitals with a frozen core, in def2-TZVPP, plus MP2's change on going to def2-QZVPP. It isn't extrapolated to a complete basis. Transition metals' outer s and p shells, and the d shells of Ga to Br and In to I, are correlated in these valence bases with no counterpoise correction, which overbinds their saddles and complexes (by up to 26 kJ/mol, or 39%, in a few tests in MP2).", "thermal_terms": "Ideal gases at 1 bar, of rigid rotors with unscaled harmonic vibrations, each in one conformer. The entropy of modes under about 100 cm⁻¹ is damped by Grimme's formula. All the methods share these terms.", "rates": "Transition-state theory from the free reactants over each saddle, with Eckart's tunnelling. That is in series with their meeting, as hard spheres 5 Å across, and with the products' parting, by detailed balance with such a meeting (or for a single product, with its falling apart at kT/h). They're forward rates, in the limit of high pressure, with any complex in a steady state. An error of 10 kJ/mol changes one eightfold at 300 °C. The shared entropies' error can be tenfold too, and isn't in the spread."}, "known_errors": ["Against measurements on small molecules, ωB97M-V missed three of our five marks. Its reaction enthalpies are off by 7 kJ/mol on average (8%) in 27 cases with no transition metal, which passed, and by 20 (24%) in 14 with one, which missed. Its 16 rates of abstraction are off threefold on average, which passed. Its 12 other rates are off twentyfold, and their changes between like cases by 106%, which missed. The worst are its only two of transition metals: Ti(NMe2)4 with NH3 is ten million times too slow, for no known reason, and Fe(CO)4 with H2, which changes spin, 20,000 times too fast. Its 20 activation energies are off by 7 kJ/mol (42%), which missed. In that order CCSD(T), which lacks that Ti case, is off by 6%, 16%, elevenfold, eightfold and 21%. Four more cases have no calculated rate. Nearly all the rates are of silanes and germanes, and none is of Mo, W, Ru, Rh or Ir, nor of an exchange between centres, a silylation, an addition to an oxo or a transfer of O.", "In 47 random cases with a rate, most of them small, a separate search from other random starts gave one over ten times higher in 1 (2%), by 300,000 times, and over ten times lower in 2.", "DFT refines only the potential's lowest saddle for a stage, unless that fails. "], "molecules": {"PtCl2(CO)2": {"spin": "singlet", "reacting_bonds": ["Pt–Cl 2.28 Å, order 0.81"], "charges_e": ["Pt +0.33"], "dipole_D": 5.68, "symmetry_number": 2}, "SiHCl": {"spin": "singlet", "dipole_D": 1.05, "symmetry_number": 1}, "Pt(SiHCl2)Cl(CO)2": {"spin": "singlet", "reacting_bonds": ["Pt–Si 2.34 Å, order 0.84", "Si–Cl 2.05 Å, order 1.16"], "charges_e": ["Pt +0.20", "Si +0.20"], "dipole_D": 4.54, "symmetry_number": 1}}, "the_parted_bond_in_the_product": "Pt–Cl 3.54 Å, order 0.03", "reaction_enthalpy_at_298_K_kJ_mol": {"ωB97M-V": -312.8, "PW6B95-D3(BJ)": -311.4, "PBE0-D3(BJ)": -319.7, "r²SCAN-D4": -317.9, "CCSD(T)": -312.7, "range": "8.3 kJ/mol, 3% of their mean size", "signs": "agree"}, "of_which_zero_point_kJ_mol": 9.5, "reaction_entropy_at_298_K_J_mol_K": -160.9, "ωB97M-V_reaction_free_energy_at_1_bar_kJ_mol": {"100 °C": -252.0, "200 °C": -234.9, "300 °C": -217.8, "400 °C": -200.8}, "paths": [{"whole_spin": "singlet", "tries": 64, "path": "The lowest found. A lower one may exist.", "stages": [{"no_barrier": "On the potential the free reactants can fall together into the product with no barrier. ωB97X-D3(BJ) single points at 22 places on that approach, from +0 to -359 kJ/mol over those molecules in their lowest spins, show none over 4 kJ/mol, though one between two of them wouldn't show, and that functional and basis tend to bind more than ωB97M-V does."}], "lowest_complexes_found": [{"what": "the reactants' complex", "enthalpy_over_the_free_reactants_at_298_K_kJ_mol": {"ωB97M-V": -53.2, "PW6B95-D3(BJ)": -59.5, "PBE0-D3(BJ)": -64.1, "r²SCAN-D4": -62.7, "range": "10.9 kJ/mol, 18% of their mean size", "signs": "agree"}, "entropy_at_298_K_J_mol_K": -160.5, "parting": ["Pt–Cl 2.33 Å, order 0.60"], "forming": ["Pt–Si 3.27 Å, order 0.08", "Si–Cl 2.43 Å, order 0.53"], "charge_on_the_first_reactants_atoms_e": 0.26}]}], "rates": {"no_saddle": "The methods enter only by the reaction's free energy, so their agreement says nothing of the rate's error.", "°C": [100, 200, 300, 400], "log10_rate_constant_cm3_per_molecule_and_s": {"hard spheres": [-9.5, -9.5, -9.4, -9.4]}, "ωB97M-V_log10_chance_per_collision": [0.0, 0.0, 0.0, 0.0], "ωB97M-V_limited_at_300_°C_by": "the reactants' meeting, so this is only a ceiling, and the need to line up can make the real rate far lower"}, "doubts": ["A single product has to lose its energy in collisions, so at a reactor's low pressure the rate can be far lower, or the product may fall apart in another way."], "run_times": ["search over shapes, conformers and spins, with the learned potential OrbMol-v2, 3 runs (3 to 10 atoms): 14 to 48 s each on 4 vCPUs (AMD EPYC).", "ωB97X-D3(BJ) relaxations and vibrations, and single points in four functionals, in PySCF (7 atoms): 2,332 s on 16 vCPUs (AMD EPYC).", "ωB97X-D3(BJ) relaxations and vibrations, and single points in four functionals, in PySCF (3 atoms): 33 s on 4 vCPUs (AMD EPYC).", "ωB97X-D3(BJ) relaxations and vibrations, and single points in four functionals, in PySCF (10 atoms): 1,334 s on 8 vCPUs (AMD EPYC).", "search for a reaction's path, with the learned potential OrbMol-v2 (10 atoms): 205 s on 16 vCPUs (AMD EPYC).", "ωB97X-D3(BJ) single points along a path, in PySCF (10 atoms): 973 s on 8 vCPUs (AMD EPYC).", "ωB97X-D3(BJ) relaxation of a complex, its vibrations, and single points in four functionals, in PySCF (10 atoms): 2,186 s on 8 vCPUs (Intel Xeon).", "CCSD(T) in a triple-zeta basis, and MP2 in that and a quadruple-zeta one, in PySCF (7 atoms): 822 s on 16 vCPUs (AMD EPYC).", "CCSD(T) in a triple-zeta basis, and MP2 in that and a quadruple-zeta one, in PySCF (3 atoms): 40 s on 4 vCPUs (AMD EPYC).", "CCSD(T) in a triple-zeta basis, and MP2 in that and a quadruple-zeta one, in PySCF (10 atoms): 2,704 s on 32 vCPUs (AMD EPYC)."]}